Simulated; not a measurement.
{"property": "segregation of a dopant, solute or vacancy to a planar fault", "host": "ZnO", "host_structure": "wurtzite", "fault": "prismatic stacking fault on (1 1 -2 0), with a shift of 1/2[1 -1 0 1]", "guest": "Fe on a site of Zn, at a charge of +1", "series": ["Guests on sites of Zn at the prismatic stacking fault on (1 1 -2 0), with a shift of 1/2[1 -1 0 1] in wurtzite ZnO"], "definition": "A segregation energy is that of the cell with the guest at a site, less that with it at the reference, 12.2 Å from the fault's middle. A negative one means that the fault binds the guest. The cell has a uniform background of opposite charge, and no free carriers. The record is for this charge alone, which needn't be the stable one.", "method": "r²SCAN, with plane waves and PAW, in a fixed periodic cell of 240 sites, in which the faults lie 24 Å apart and the guest 10.4 Å from its images. The learned potential PET-MAD, which knows no charge, relaxed 24 starts, with the guest or its neighbours pushed off each site. r²SCAN relaxed every atom, from each ideal site, shaken and without symmetry. The plane waves faded out smoothly about a cutoff of 540 eV, with Gaussian smearing of 0.01 eV, and energies are taken to zero width. The k-mesh was 2×2×1, shifted off Γ. The DFT code's search for lower electronic states ran on each final structure, and included magnetic ones. HSE06 and PBEsol repeated the main sites as single points on r²SCAN's structures, at 510 and 510 eV. The structures were scaled by 0.999 for PBEsol, which brings the pure host to that functional's own volume. There is no spin–orbit coupling, and no vibration or temperature. Neighbours are listed out to 2.40 Å, or to 1.22 times the nearest one's distance if that is more.", "known_errors": "No segregation energy has been checked against a measurement. Wider or longer cells moved ten guests' energies by 0.003 eV (3%) on average, and at most by 0.019. A search with about three times the starts, and harder shakes, changed one of 32 cases drawn at random by over 0.01 eV: an interstitial H, by 0.08. None of those guests had a lone pair.", "segregation_energy_on_the_site_nearest_the_fault's_middle_eV": {"r2SCAN": 0.003, "HSE06": 0.005, "PBEsol": -0.022}, "agreement": "A method is within 0.01 of zero, so the sign is unsure. They span 0.027, or 270% of their mean size.", "lowest_site_near_the_fault": {"height_ang": 2.52, "segregation_energy_eV": {"r2SCAN": -0.077, "HSE06": -0.079, "PBEsol": -0.078}}, "sites": [{"height_ang": 0.93, "segregation_energy_eV": {"r2SCAN": 0.003, "HSE06": 0.005, "PBEsol": -0.022}, "r2SCAN": {"without_the_guest": {"neighbours_ang": "1 O at 1.932, 1 O at 1.970, 1 O at 1.975, 1 O at 2.062", "bader_charge_e": 1.28}, "neighbours_ang": "2 O at 1.887, 1 O at 1.900, 1 O at 1.944", "move_off_the_site_ang": 0.05, "bader_charge_e": 1.73, "moment_muB": 4.01, "gap_on_a_mesh_that_misses_the_band_edges_eV": 1.65}}, {"height_ang": 2.52, "segregation_energy_eV": {"r2SCAN": -0.077, "HSE06": -0.079, "PBEsol": -0.078}, "r2SCAN": {"without_the_guest": {"neighbours_ang": "1 O at 1.936, 1 O at 1.971, 2 O at 1.976", "bader_charge_e": 1.3}, "neighbours_ang": "1 O at 1.866, 3 O at 1.905", "move_off_the_site_ang": 0.03, "bader_charge_e": 1.74, "moment_muB": 4.02, "gap_on_a_mesh_that_misses_the_band_edges_eV": 1.84}}, {"height_ang": 4.15, "segregation_energy_eV": {"r2SCAN": 0.013}, "r2SCAN": {"without_the_guest": {"neighbours_ang": "2 O at 1.970, 2 O at 1.975", "bader_charge_e": 1.29}, "neighbours_ang": "3 O at 1.899, 1 O at 1.903", "move_off_the_site_ang": 0.03, "bader_charge_e": 1.74, "moment_muB": 4.02, "gap_on_a_mesh_that_misses_the_band_edges_eV": 1.76}}, {"height_ang": -5.77, "segregation_energy_eV": {"r2SCAN": -0.003}, "r2SCAN": {"without_the_guest": {"neighbours_ang": "3 O at 1.970, 1 O at 1.979", "bader_charge_e": 1.29}, "neighbours_ang": "3 O at 1.899, 1 O at 1.903", "move_off_the_site_ang": 0.03, "bader_charge_e": 1.74, "moment_muB": 4.02, "gap_on_a_mesh_that_misses_the_band_edges_eV": 1.77}}, {"height_ang": 10.62, "segregation_energy_eV": {"r2SCAN": 0.0}, "r2SCAN": {"without_the_guest": {"neighbours_ang": "3 O at 1.971, 1 O at 1.979", "bader_charge_e": 1.29}, "neighbours_ang": "3 O at 1.899, 1 O at 1.903", "move_off_the_site_ang": 0.03, "bader_charge_e": 1.74, "moment_muB": 4.02, "gap_on_a_mesh_that_misses_the_band_edges_eV": 1.74}}, {"height_ang": 12.24, "role": "the reference", "stands_at_eV": 0.0, "r2SCAN": {"without_the_guest": {"neighbours_ang": "3 O at 1.971, 1 O at 1.979", "bader_charge_e": 1.29}, "neighbours_ang": "4 O at 1.900", "move_off_the_site_ang": 0.03, "bader_charge_e": 1.74, "moment_muB": 4.02, "gap_on_a_mesh_that_misses_the_band_edges_eV": 1.74}}], "clean_fault_r2SCAN": {"energy_mJ_per_m2": 522, "expansion_along_the_normal_ang": 0.215, "volume_for_each_site_ang3": 11.92}, "perfect_crystal_r2SCAN": {"space_group": "P6_3mc (186)", "unstrained_cell_to_which_the_indices_refer": {"a_ang": 3.236, "b_ang": 3.236, "c_ang": 5.212, "alpha": 90.0, "beta": 90.0, "gamma": 120.0}, "bulk_modulus_at_fixed_shape_and_sites_GPa": 150, "unstrained_gap_eV": 1.26}, "structures_r2SCAN": {"about": "The atoms are those nearest the guest, in Å from it, with z along the fault's normal.", "cell_ang": [[10.423, 0.0, 0.0], [0.0, 11.208, 0.0], [-2.606, 0.0, 24.482]], "at_a_height_of_0.93_ang": ["Fe 0.000 0.000 0.000", "O -1.886 0.057 0.007", "O 0.605 0.892 1.548", "O 0.620 0.116 -1.793", "O 0.601 -1.849 0.033", "Zn -0.007 -1.930 -1.889", "Zn 2.620 0.955 1.616", "Zn -2.625 0.948 1.618", "O 3.226 0.061 0.007", "Zn -2.626 0.006 -1.888", "Zn 2.638 0.051 -1.871", "Zn -0.009 2.815 1.598", "Zn 2.638 -1.903 0.019", "Zn -0.017 -0.018 3.256", "Zn -0.020 -2.833 1.640", "Zn -2.635 -1.970 -0.005", "O -1.965 -1.930 -1.846", "Zn -0.007 0.965 -3.473"], "at_the_reference": ["Fe 0.000 0.000 0.000", "O 0.607 0.901 -1.557", "O 0.607 0.901 1.557", "O 0.605 -1.801 0.000", "O -1.902 0.003 0.001", "O 3.212 0.004 0.000", "Zn -2.623 -1.890 0.000", "Zn 2.635 -1.876 0.000", "Zn -2.622 0.951 1.643", "Zn -2.622 0.951 -1.642", "Zn 2.636 0.943 1.631", "Zn 2.636 0.942 -1.631", "Zn -0.001 2.830 -1.624", "Zn -0.001 2.830 1.624", "Zn 0.000 -2.820 -1.645", "Zn 0.000 -2.819 1.644", "Zn 0.003 -0.012 -3.268", "Zn 0.004 -0.011 3.268"]}, "run_times": ["r²SCAN relaxation of the perfect crystal, in the DFT code (4 atoms): 13 s on 8 vCPUs (AMD EPYC).", "a search of a boundary's structures on the learned potential PET-MAD (60 atoms): 88 s on 16 vCPUs (AMD EPYC).", "r²SCAN relaxation of a fault, with single points of it and of the perfect crystal, in the DFT code (60 atoms): 965 s on 16 vCPUs (Intel Xeon).", "a search of a guest's sites and forms on the learned potential PET-MAD (240 atoms): 157 s on 16 vCPUs (AMD EPYC).", "r²SCAN runs of the wide cell without a guest, in the DFT code, 2 runs (240 atoms): 39 to 194 s each on 16 vCPUs (AMD EPYC).", "r²SCAN relaxation and single point of a guest at one site, in the DFT code, 6 runs (240 atoms): 987 to 3,159 s each on 16 vCPUs (AMD EPYC, Intel Xeon).", "HSE06 single points on r²SCAN's structures, in the DFT code (240 atoms): 148 s on one H100.", "PBEsol search for the perfect crystal's volume, in the DFT code (4 atoms): 4 s on 8 vCPUs (AMD EPYC).", "PBEsol single points on r²SCAN's structures, in the DFT code, 3 runs (240 atoms): 495 to 1,186 s each on 16 vCPUs (AMD EPYC, Intel Xeon, Intel Xeon Platinum 8259CL)."]}